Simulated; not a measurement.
{"formula": "Ba2Ca2Sb2F", "space_group": "I4/mmm", "property": "plasma frequency and Fermi velocity", "method": {"name": "r²SCAN+rVV10", "program": "The DFT code and BoltzTraP2 26.3.1", "known_error": "In our tests on 28 metals, its plasma frequencies missed the measured ones by 13% in the median and were mostly too high, most of all in the magnets Fe and FeSn, at 1.7 and 2.6 times the measured."}, "notes": ["BoltzTraP2 interpolated the bands from 638 irreducible k-points. The sums over the Fermi surface are at 300 K, without spin–orbit coupling. The plasma frequency is Drude's, unscreened. All electrons are taken to have one mean free path λ, which isn't calculated. Correlations that make electrons heavier are left out.", "These are the figures of the magnetic order that is given, and can change much with that order.", "The remaining notes are on the crystal's structure and ground state.", "r²SCAN+rVV10 can give a metal moments that are too large, or that the real one lacks, and can choose the wrong order."], "structure": {"cell": {"a": 4.865, "c": 18.109}, "sites": [["Ba", "4e", 0, 0, 0.1794], ["Ca", "4c", 0, 0.5, 0], ["Sb", "4e", 0, 0, 0.3803], ["F", "2a", 0, 0, 0]], "relaxed_in": "r²SCAN+rVV10", "starting_structure": "a guess, made by putting other elements into another crystal's structure, and relaxing or resizing it with learned potentials"}, "values": {"plasma_frequency_eV": 1.34, "rms_fermi_velocity_1e5_m_per_s": 1.95, "resistivity_times_mean_free_path_1e-16_ohm_m2": 63.9, "lowest_plasma_frequency_eV": 1.11, "highest_plasma_frequency_eV": 1.44, "resistivity_times_mean_free_path_along_best_axis_1e-16_ohm_m2": 57.5, "resistivity_times_mean_free_path_along_worst_axis_1e-16_ohm_m2": 82.0, "spin_polarisation_of_current_percent": 68}, "ground_state": {"method": "r²SCAN+rVV10", "program": "dft", "energy_above_hull_meV_per_atom": 21, "magnetic_order": "ferromagnetic", "kind_of_order_is_decided_in_this_method": false}, "notes_on_the_results": {"notes": ["The plasma frequency is 1.44 eV in the ab plane and 1.11 along c, with a root mean square of 1.34.", "The resistivity times λ is 57.5 × 10⁻¹⁶ Ω m² in the ab plane and 82.0 along c, with a harmonic mean of 63.9.", "The mean plasma frequency is 1.23 eV for the majority spin and 0.53 eV for the minority spin, which add in squares. In these sums the two spins have 0.53 and 0.02 states per eV and atom, with root-mean-square velocities of 1.83 and 3.83 × 10⁵ m/s. With one relaxation time, the current's spin polarisation is 68%, in favour of the majority spin."]}, "run_times": {"this_property": ["r²SCAN+rVV10 single point with band energies, 7 runs (7 atoms, 392 k-points, spin-polarised): from 14 s (bands at 108 k-points) to 31 s (bands at 320 k-points) on 16 vCPUs (AMD EPYC), summing to 2.5 min.", "BoltzTraP2, band interpolation and Boltzmann transport, 4 runs (7 atoms, 7 bands): from 3 s (46 irreducible k-points) to 5 s (638 irreducible k-points) on 4 vCPUs (AMD EPYC), summing to 14 s.", "Together these used 42 vCPU-minutes."]}}